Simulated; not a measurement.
{"series": "Ordered monolayers: R = 1H,1H,2H,2H-perfluorodecyl; bare Ru(10-10); 3.49 molecules per nm²", "what_changes": "the head", "about": "These values are gathered from the members' own records, and the series may have further members that aren't given here. A pair of members is compared in the methods that have both. The methods disagree on it if two put it in opposite orders, each by more than any stated margin, and it's otherwise too close to tell if one is within that margin. Signs are counted likewise. A percentage is null where the mean size is within the margin. Agreement between methods doesn't show that they're right.", "quantities": [{"quantity": "the energy of the equation, per molecule, in eV", "methods_and_checks": ["Plane-wave PAW DFT in VASP 6.6.1, at 0 K with no vibrations. rev-vdW-DF2 relaxed the structures, and r²SCAN+rVV10, optB88-vdW and BEEF-vdW are single points on those. These calculations missed our marks against measured monolayers, as their changes of work function are off by 69 to 87%, mostly too negative, and their energies are unchecked. A second, harder search of 55 random layers found a packing over 0.1 eV lower for 3 of them, by up to 0.3 eV (16%). It moved their changes of work function, which depend strongly on the packing, by about 0.14 eV (12%) on average, and by up to 1.6 eV."], "members": [{"member": "R–COOH → RCOO* + ½ H₂", "note": "optB88-vdW gave no energy, since one of its runs didn't converge or stopped.", "rev-vdW-DF2": -2.44, "r²SCAN+rVV10": -2.77, "BEEF-vdW": -2.41}, {"member": "R–NH₂ → RNH₂*", "note": "optB88-vdW gave no energy, since one of its runs didn't converge or stopped.", "rev-vdW-DF2": -1.96, "r²SCAN+rVV10": -2.27, "BEEF-vdW": -1.75}, {"member": "R–PO(OH)₂ → RPO₃H* + ½ H₂", "note": "optB88-vdW gave no energy, since one of its runs didn't converge or stopped.", "rev-vdW-DF2": -3.01, "r²SCAN+rVV10": -3.41, "BEEF-vdW": -2.79}, {"member": "R–SH → RS* + ½ H₂", "note": "optB88-vdW gave no energy, since one of its runs didn't converge or stopped.", "rev-vdW-DF2": -3.02, "r²SCAN+rVV10": -3.36, "BEEF-vdW": -2.81}], "agreement": {"margin": 0.1, "all methods": {"on_each_member's_sign": {"agree": 4, "disagree": 0}, "on_each_pair's_order": {"agree": 5, "disagree": 0, "too_close_to_tell": 1}}, "r²SCAN+rVV10 against rev-vdW-DF2": {"on_each_member's_sign": {"agree": 4, "disagree": 0}, "on_each_pair's_order": {"agree": 5, "disagree": 0, "too_close_to_tell": 1}, "mean_difference": -0.345, "mean_absolute_difference_as_percent_of_the_mean_size": 13.2, "mean_absolute_difference_in_changes_between_members_as_percent_of_their_mean_size": 7.5}, "BEEF-vdW against rev-vdW-DF2": {"on_each_member's_sign": {"agree": 4, "disagree": 0}, "on_each_pair's_order": {"agree": 5, "disagree": 0, "too_close_to_tell": 1}, "mean_difference": 0.167, "mean_absolute_difference_as_percent_of_the_mean_size": 6.4, "mean_absolute_difference_in_changes_between_members_as_percent_of_their_mean_size": 15.2}}}, {"quantity": "the change of work function, in eV", "methods_and_checks": ["Plane-wave PAW DFT in VASP 6.6.1, at 0 K with no vibrations. rev-vdW-DF2 relaxed the structures, and r²SCAN+rVV10, optB88-vdW and BEEF-vdW are single points on those. These calculations missed our marks against measured monolayers, as their changes of work function are off by 69 to 87%, mostly too negative, and their energies are unchecked. A second, harder search of 55 random layers found a packing over 0.1 eV lower for 3 of them, by up to 0.3 eV (16%). It moved their changes of work function, which depend strongly on the packing, by about 0.14 eV (12%) on average, and by up to 1.6 eV."], "members": [{"member": "R–COOH → RCOO* + ½ H₂", "note": "optB88-vdW gave no energy, since one of its runs didn't converge or stopped.", "rev-vdW-DF2": 0.65, "r²SCAN+rVV10": 0.69, "BEEF-vdW": 0.87}, {"member": "R–NH₂ → RNH₂*", "note": "optB88-vdW gave no energy, since one of its runs didn't converge or stopped.", "rev-vdW-DF2": -1.6, "r²SCAN+rVV10": -1.62, "BEEF-vdW": -1.49}, {"member": "R–PO(OH)₂ → RPO₃H* + ½ H₂", "note": "optB88-vdW gave no energy, since one of its runs didn't converge or stopped.", "rev-vdW-DF2": 0.19, "r²SCAN+rVV10": 0.28, "BEEF-vdW": 0.4}, {"member": "R–SH → RS* + ½ H₂", "note": "optB88-vdW gave no energy, since one of its runs didn't converge or stopped.", "rev-vdW-DF2": 0.34, "r²SCAN+rVV10": 0.38, "BEEF-vdW": 0.5}], "agreement": {"margin": 0.3, "all methods": {"on_each_member's_sign": {"agree": 3, "disagree": 0, "too_close_to_tell": 1}, "on_each_pair's_order": {"agree": 5, "disagree": 0, "too_close_to_tell": 1}}, "r²SCAN+rVV10 against rev-vdW-DF2": {"on_each_member's_sign": {"agree": 3, "disagree": 0, "too_close_to_tell": 1}, "on_each_pair's_order": {"agree": 5, "disagree": 0, "too_close_to_tell": 1}, "mean_difference": 0.0375, "mean_absolute_difference_as_percent_of_the_mean_size": 6.8, "mean_absolute_difference_in_changes_between_members_as_percent_of_their_mean_size": 4.8}, "BEEF-vdW against rev-vdW-DF2": {"on_each_member's_sign": {"agree": 3, "disagree": 0, "too_close_to_tell": 1}, "on_each_pair's_order": {"agree": 5, "disagree": 0, "too_close_to_tell": 1}, "mean_difference": 0.175, "mean_absolute_difference_as_percent_of_the_mean_size": 25.2, "mean_absolute_difference_in_changes_between_members_as_percent_of_their_mean_size": 5.5}}}]}